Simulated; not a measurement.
{"series": "Ordered monolayers: R = undec-10-enyl; bare Co(0001); 4.76 molecules per nm²", "what_changes": "the head", "about": "These values are gathered from the members' own records, and the series may have further members that aren't given here. A pair of members is compared in the methods that have both. The methods disagree on it if two put it in opposite orders, each by more than any stated margin, and it's otherwise too close to tell if one is within that margin. Signs are counted likewise. A percentage is null where the mean size is within the margin. Agreement between methods doesn't show that they're right.", "quantities": [{"quantity": "the energy of the equation, per molecule, in eV", "methods_and_checks": ["Plane-wave PAW DFT in VASP 6.6.1, at 0 K with no vibrations. rev-vdW-DF2 relaxed the structures, and r²SCAN+rVV10, optB88-vdW and BEEF-vdW are single points on those. These calculations missed our marks against measured monolayers, as their changes of work function are off by 69 to 87%, mostly too negative, and their energies are unchecked. A second, harder search of 55 random layers found a packing over 0.1 eV lower for 3 of them, by up to 0.3 eV (16%). It moved their changes of work function, which depend strongly on the packing, by about 0.14 eV (12%) on average, and by up to 1.6 eV."], "members": [{"member": "R–COOH → RCOO* + ½ H₂", "rev-vdW-DF2": -1.87, "r²SCAN+rVV10": -1.93, "optB88-vdW": -2.33, "BEEF-vdW": -1.44}, {"member": "R–PO(OH)₂ → RPO₃H* + ½ H₂", "rev-vdW-DF2": -2.52, "r²SCAN+rVV10": -2.66, "optB88-vdW": -2.97, "BEEF-vdW": -1.96}, {"member": "R–SH → RS* + ½ H₂", "rev-vdW-DF2": -2.53, "r²SCAN+rVV10": -2.54, "optB88-vdW": -2.82, "BEEF-vdW": -1.86}], "agreement": {"margin": 0.1, "all methods": {"on_each_member's_sign": {"agree": 3, "disagree": 0}, "on_each_pair's_order": {"agree": 2, "disagree": 0, "too_close_to_tell": 1}}, "r²SCAN+rVV10 against rev-vdW-DF2": {"on_each_member's_sign": {"agree": 3, "disagree": 0}, "on_each_pair's_order": {"agree": 2, "disagree": 0, "too_close_to_tell": 1}, "mean_difference": -0.07, "mean_absolute_difference_as_percent_of_the_mean_size": 3.0, "mean_absolute_difference_in_changes_between_members_as_percent_of_their_mean_size": 19.7}, "optB88-vdW against rev-vdW-DF2": {"on_each_member's_sign": {"agree": 3, "disagree": 0}, "on_each_pair's_order": {"agree": 2, "disagree": 0, "too_close_to_tell": 1}, "mean_difference": -0.4, "mean_absolute_difference_as_percent_of_the_mean_size": 17.3, "mean_absolute_difference_in_changes_between_members_as_percent_of_their_mean_size": 25.8}, "BEEF-vdW against rev-vdW-DF2": {"on_each_member's_sign": {"agree": 3, "disagree": 0}, "on_each_pair's_order": {"agree": 2, "disagree": 0, "too_close_to_tell": 1}, "mean_difference": 0.553, "mean_absolute_difference_as_percent_of_the_mean_size": 24.0, "mean_absolute_difference_in_changes_between_members_as_percent_of_their_mean_size": 36.4}}}, {"quantity": "the change of work function, in eV", "methods_and_checks": ["Plane-wave PAW DFT in VASP 6.6.1, at 0 K with no vibrations. rev-vdW-DF2 relaxed the structures, and r²SCAN+rVV10, optB88-vdW and BEEF-vdW are single points on those. These calculations missed our marks against measured monolayers, as their changes of work function are off by 69 to 87%, mostly too negative, and their energies are unchecked. A second, harder search of 55 random layers found a packing over 0.1 eV lower for 3 of them, by up to 0.3 eV (16%). It moved their changes of work function, which depend strongly on the packing, by about 0.14 eV (12%) on average, and by up to 1.6 eV."], "members": [{"member": "R–COOH → RCOO* + ½ H₂", "rev-vdW-DF2": -1.25, "r²SCAN+rVV10": -1.27, "optB88-vdW": -1.18, "BEEF-vdW": -1.03}, {"member": "R–PO(OH)₂ → RPO₃H* + ½ H₂", "rev-vdW-DF2": -1.34, "r²SCAN+rVV10": -1.34, "optB88-vdW": -1.29, "BEEF-vdW": -1.15}, {"member": "R–SH → RS* + ½ H₂", "rev-vdW-DF2": -1.49, "r²SCAN+rVV10": -1.53, "optB88-vdW": -1.44, "BEEF-vdW": -1.3}], "agreement": {"margin": 0.3, "all methods": {"on_each_member's_sign": {"agree": 3, "disagree": 0}, "on_each_pair's_order": {"agree": 0, "disagree": 0, "too_close_to_tell": 3}}, "r²SCAN+rVV10 against rev-vdW-DF2": {"on_each_member's_sign": {"agree": 3, "disagree": 0}, "on_each_pair's_order": {"agree": 0, "disagree": 0, "too_close_to_tell": 3}, "mean_difference": -0.02, "mean_absolute_difference_as_percent_of_the_mean_size": 1.5, "mean_absolute_difference_in_changes_between_members_as_percent_of_their_mean_size": null}, "optB88-vdW against rev-vdW-DF2": {"on_each_member's_sign": {"agree": 3, "disagree": 0}, "on_each_pair's_order": {"agree": 0, "disagree": 0, "too_close_to_tell": 3}, "mean_difference": 0.0567, "mean_absolute_difference_as_percent_of_the_mean_size": 4.2, "mean_absolute_difference_in_changes_between_members_as_percent_of_their_mean_size": null}, "BEEF-vdW against rev-vdW-DF2": {"on_each_member's_sign": {"agree": 3, "disagree": 0}, "on_each_pair's_order": {"agree": 0, "disagree": 0, "too_close_to_tell": 3}, "mean_difference": 0.2, "mean_absolute_difference_as_percent_of_the_mean_size": 14.7, "mean_absolute_difference_in_changes_between_members_as_percent_of_their_mean_size": null}}}]}